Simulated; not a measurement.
{"formula": "V5TcSi2", "space_group": "P-4m2", "property": "orbital make-up of the electronic states", "method": {"name": "r²SCAN, with Löwdin's projections of the states", "program": "our DFT code", "known_error": "In our tests on 61 crystals, our DFT code and VASP agreed within 0.05 eV on a centre and 1 point on a share nine times in ten, but another choice of orbitals often changes a share by 10 to 60% of itself, and typically moves a centre by 0.1 eV, or by 0.3 for an early metal's d and 0.7 for a metal's p."}, "notes": ["Our DFT code projects the states on free atoms' orbitals, made orthogonal by Löwdin's method, and our own script averages over energy, so counts and shares are approximate.", "A shell's centre is the mean energy of the middle 80% of its filled states, over all its element's atoms, and its marks are the means around their 10% and 90% points. Its count includes its share of the bonds, so a formally empty shell has one too.", "Energies are from the Fermi level, and states are counted down to −12 eV, or −17 for V 3d and Si 3p. A shell may have gaps between its marks, so its centre is a mean and needn't be a level. Weight in a distant band can pull a mark far out, and the centre too.", "Densities of states are of both spins, and are converged to about 5%, except beside narrow peaks and in dips. Those at the Fermi level are averaged over about 0.1 eV, so beside a steep edge they take in its tail.", "The rest of the states lies in shells that aren't named, such as most elements' outer s, or in no orbital, as between the atoms. Most metals' empty p shells aren't projected on, so their neighbours' counts and shares take in part of that weight."], "structure": {"cell": {"a": 4.661, "c": 4.715}, "sites": [["V", "1a", 0, 0, 0], ["V", "4k", 0.2515, 0.5, 0.2508], ["Tc", "1d", 0, 0, 0.5], ["Si", "2g", 0, 0.5, 0.7578]], "relaxed_in": "r²SCAN", "starting_structure": "a guess, made by putting other elements into another crystal's structure, and relaxing or resizing it with learned potentials"}, "values": {"filled_shells": {"V 3d": {"electrons_per_atom": 4.0, "centre_eV": -1.65, "lower_mark_eV": -4.1, "upper_mark_eV": -0.3}, "Tc 4d": {"electrons_per_atom": 6.3, "centre_eV": -2.7, "lower_mark_eV": -4.8, "upper_mark_eV": -0.8}, "Si 3p": {"electrons_per_atom": 3.1, "centre_eV": -3.7, "lower_mark_eV": -5.4, "upper_mark_eV": -1.3}}, "states_at_the_fermi_level_per_eV_per_atom": 0.45, "mean_states_per_eV_per_atom_in_ranges_from_the_fermi_level": {"−1.5 to 0 eV": 1.05, "−0.3 to 0 eV": 1.16, "0 to 0.3 eV": 0.32, "0 to 1.5 eV": 0.53}, "shares_at_the_fermi_level_percent": {"V 3d": 84, "Tc 4d": 5, "Si 3p": 4, "the rest": 7}, "states_at_the_fermi_level_per_eV_per_atom_of_its_element": {"V 3d": 0.61, "Tc 4d": 0.17, "Si 3p": 0.071}}, "ground_state": {"method": "r²SCAN", "program": "our DFT code", "energy_above_hull_meV_per_atom": 0, "magnetic_order": "none"}, "notes_on_the_results": {"notes": ["Within 1.5 eV of the Fermi level the density of states, per eV and atom and averaged over about 0.1 eV, is highest (1.58) at −0.30 eV. It stays above half of that from −1.08 to −0.08 eV. Within 1.5 eV of the Fermi level it is lowest (0.32) at +0.10 eV."]}, "run_times": {"this_property": ["Our DFT code, r²SCAN single point with density of states (8 atoms, 8×8×8 k-mesh, 14×14×14 k-mesh for the density of states): 2.1 min on 4 vCPUs (Intel Xeon)."]}}